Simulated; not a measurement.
{"material": "amorphous Si₈₄Al₁₀Sc₆ oxynitride with 9% N", "family": "silicate, aluminate and oxynitride glasses", "design": {"Al": 10, "Mg": 0, "Sr": 0, "La": 0, "Y": 0, "Sc": 6, "Ta": 0, "Ti": 0, "nitrogen": 9}, "nominal_atomic_percent": {"Si": 29.61, "Al": 3.52, "Sc": 2.12, "O": 58.93, "N": 5.83}, "method": "One small cell of this glass, which a learned potential quenched from the melt. r²SCAN in the DFT code relaxed the atoms without spin, in a cell whose volume the potential had set, and HSE06 was run on the result. A gap lies between a cell's highest filled and lowest empty levels at Γ, so tail and defect states count. The formation energy is from the elements' crystals and O₂ and N₂ molecules, with no correction. The quench is many orders of magnitude faster than any real melt's, and the glass has no hydrogen or pores, so a deposited film may be denser or lighter. This composition may crystallise, unmix or lose nitrogen when it is really melted.", "check_against_measurements": "None of these values has been checked against measurements.", "atoms_in_the_cell": {"Al": 3, "N": 4, "O": 48, "Sc": 1, "Si": 24}, "shows_crystalline_order": false, "formation_energy_ev_per_atom": -2.768, "r2scan_gap_ev": 3.859, "hse06_gap_ev": 4.986, "relaxation": {"converged": true, "steps": 6, "energy_change_ev": -0.096, "largest_force_left_ev_per_angstrom": 0.049}, "structure_from_the_learned_potential": {"cubic_cell_side_angstrom": 10.403, "positions_angstrom": {"Al": [[6.607, 8.916, 9.069], [5.84, 4.432, 6.132], [8.579, 7.164, 4.1]], "N": [[3.018, 7.086, 9.144], [9.984, 4.182, 6.188], [4.958, 8.911, 10.146], [8.053, 8.014, 10.028]], "O": [[3.688, 9.43, 7.959], [4.903, 3.091, 2.163], [7.339, 7.635, 5.243], [7.362, 4.387, 6.919], [9.161, 10.05, 1.211], [2.201, 3.249, 5.798], [8.755, 7.871, 2.531], [2.094, 2.996, 1.299], [3.917, 4.849, 0.72], [5.983, 2.092, 8.715], [5.227, 6.046, 6.408], [6.042, 4.248, 4.439], [10.201, 8.959, 8.601], [8.574, 2.318, 7.93], [4.6, 3.048, 6.675], [8.375, 5.491, 3.85], [4.229, 8.274, 2.317], [7.876, 3.108, 2.953], [3.864, 2.067, 4.117], [3.51, 2.79, 9.387], [0.734, 3.535, 3.602], [4.064, 5.766, 3.175], [7.963, 1.64, 10.355], [0.252, 6.765, 9.809], [8.878, 0.71, 3.668], [5.187, 4.612, 8.587], [2.261, 7.498, 3.967], [7.966, 2.308, 5.467], [2.071, 9.516, 10.021], [7.314, 10.346, 8.422], [1.225, 6.003, 7.429], [10.321, 6.988, 5.29], [6.702, 9.219, 1.69], [4.606, 0.428, 1.919], [9.139, 6.643, 7.704], [6.276, 1.223, 3.71], [9.938, 2.346, 1.469], [6.363, 5.167, 2.051], [1.954, 8.736, 6.19], [4.741, 7.927, 4.862], [6.031, 8.024, 7.554], [0.282, 9.376, 4.361], [3.321, 0.76, 6.128], [1.771, 4.701, 9.665], [1.427, 0.355, 7.775], [0.267, 1.596, 5.321], [1.109, 1.029, 2.941], [0.106, 0.918, 9.856]], "Sc": [[4.861, 6.479, 8.461]], "Si": [[2.588, 10.016, 6.961], [3.857, 7.348, 3.591], [1.586, 6.19, 9.038], [0.671, 3.193, 5.218], [4.916, 1.669, 2.934], [2.813, 3.809, 0.09], [5.109, 9.325, 1.418], [9.434, 7.586, 9.072], [3.471, 2.272, 5.646], [4.785, 4.73, 2.097], [0.819, 10.104, 9.119], [10.193, 5.89, 6.67], [7.204, 4.549, 3.34], [1.149, 8.142, 4.942], [7.482, 1.479, 8.806], [4.79, 3.087, 8.436], [5.913, 7.496, 5.949], [0.905, 2.534, 2.299], [8.504, 3.311, 6.638], [3.394, 8.731, 9.42], [7.747, 1.834, 3.944], [9.363, 1.121, 0.574], [8.203, 8.704, 1.26], [0.032, 0.548, 4.081]]}}, "structure_relaxed_by_dft": {"cubic_cell_side_angstrom": 10.403, "positions_angstrom": {"Al": [[6.614, 8.938, 9.06], [5.83, 4.44, 6.132], [8.536, 7.146, 4.068]], "N": [[3.062, 7.089, 9.106], [9.968, 4.198, 6.181], [4.955, 8.91, 10.148], [8.043, 7.998, 10.025]], "O": [[3.696, 9.464, 7.955], [4.926, 3.084, 2.168], [7.316, 7.578, 5.24], [7.345, 4.388, 6.927], [9.145, 10.05, 1.168], [2.188, 3.268, 5.786], [8.741, 7.867, 2.518], [2.081, 3.011, 1.312], [3.923, 4.845, 0.746], [5.981, 2.083, 8.701], [5.218, 6.043, 6.472], [6.059, 4.269, 4.444], [10.163, 8.967, 8.612], [8.578, 2.321, 7.914], [4.582, 3.051, 6.688], [8.396, 5.467, 3.834], [4.255, 8.261, 2.33], [7.849, 3.1, 2.932], [3.863, 2.077, 4.117], [3.516, 2.755, 9.423], [0.702, 3.526, 3.603], [4.068, 5.76, 3.191], [7.966, 1.657, 10.342], [0.28, 6.772, 9.782], [8.881, 0.718, 3.659], [5.169, 4.593, 8.624], [2.257, 7.504, 3.941], [7.974, 2.342, 5.448], [2.049, 9.484, 9.986], [7.34, 10.356, 8.425], [1.245, 5.99, 7.424], [10.343, 6.988, 5.298], [6.703, 9.23, 1.679], [4.597, 0.424, 1.933], [9.153, 6.645, 7.689], [6.277, 1.214, 3.723], [9.931, 2.342, 1.467], [6.361, 5.193, 2.061], [1.966, 8.737, 6.185], [4.736, 7.903, 4.883], [6.027, 8.025, 7.564], [0.283, 9.376, 4.355], [3.292, 0.765, 6.11], [1.812, 4.704, 9.651], [1.405, 0.35, 7.764], [0.26, 1.598, 5.328], [1.108, 1.036, 2.95], [0.112, 0.933, 9.847]], "Sc": [[4.93, 6.473, 8.555]], "Si": [[2.578, 10.021, 6.959], [3.863, 7.339, 3.601], [1.621, 6.195, 9.031], [0.655, 3.195, 5.218], [4.925, 1.665, 2.944], [2.827, 3.807, 0.104], [5.112, 9.322, 1.428], [9.434, 7.575, 9.075], [3.458, 2.28, 5.644], [4.799, 4.725, 2.12], [0.798, 10.102, 9.11], [10.217, 5.897, 6.676], [7.214, 4.545, 3.323], [1.157, 8.142, 4.936], [7.492, 1.49, 8.799], [4.779, 3.071, 8.459], [5.902, 7.472, 5.976], [0.892, 2.532, 2.302], [8.489, 3.322, 6.636], [3.395, 8.746, 9.4], [7.747, 1.842, 3.937], [9.361, 1.13, 0.555], [8.195, 8.708, 1.252], [0.032, 0.549, 4.081]]}}, "run_times": ["a learned potential's quench at 7 K/ps in LAMMPS, 4 melts to a run, 4 runs (400 atoms): 5,335 to 5,627 s each on 4 vCPUs (AMD EPYC).", "a learned potential's quench of 6 small cells in LAMMPS (82 atoms): 300 s on 4 vCPUs (AMD EPYC).", "r²SCAN relaxation, 6 runs (80 to 82 atoms): 27 to 98 s each on 16 vCPUs (AMD EPYC, Intel Xeon).", "r²SCAN single point, 6 runs (80 to 82 atoms): 5 to 24 s each on 16 vCPUs (AMD EPYC, Intel Xeon).", "HSE06 single point, 6 runs (80 to 82 atoms): 15 to 25 s each on 16 vCPUs (AMD EPYC, Intel Xeon)."]}